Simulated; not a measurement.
{"formula": "RaHI", "space_group": "P4/nmm", "property": "Bader charges", "method": {"name": "r²SCAN+rVV10, with Bader's analysis of the density", "program": "our DFT code", "known_error": "In our tests on over 100 crystals, our DFT code's and VASP's mean charges of an element differed by 0.01 e in the median, and by about 0.3 e at most, in perchlorates, where our DFT code's match a calculation with all the electrons."}, "notes": ["A Bader charge is not an oxidation state: in a salt it's usually smaller, and in an alloy it also counts how the atoms share the space.", "Our own script averages the atoms' charges, and gives any maximum of the density on a bond between two like atoms of a non-metal or metalloid to those atoms.", "The values leave out spin–orbit coupling.", "The remaining notes are on the crystal's structure and ground state.", "Nearly all the compounds of Ra from which the hull is built are copies of like elements' compounds, so a missing competing phase is likelier than usual.", "The gap in r²SCAN+rVV10 is typically 20 to 30% too narrow, by our tests.", "With spin–orbit coupling a gap in r²SCAN+rVV10 is usually too narrow, so it needn't be nearer the real one than the gap without."], "structure": {"origin_choice": 2, "cell": {"a": 4.867, "c": 7.799}, "sites": [["Ra", "2c", 0.25, 0.25, 0.1763], ["H", "2a", 0.75, 0.25, 0], ["I", "2c", 0.25, 0.25, 0.6586]], "relaxed_in": "r²SCAN+rVV10", "starting_structure": "a guess, made by putting other elements into another crystal's structure, with its cell estimated from like compounds, by learned potentials and a fit to DFT's volumes"}, "values": {"mean_charges_e": {"Ra": 1.5, "H": -0.73, "I": -0.77}, "mean_basin_volumes_Å3": {"Ra": 31.3, "H": 13.1, "I": 48.0}}, "ground_state": {"method": "r²SCAN+rVV10", "program": "our DFT code", "energy_above_hull_meV_per_atom": 0, "magnetic_order": "none"}, "run_times": {"this_property": ["Our DFT code, r²SCAN+rVV10 single point with Bader charges (6 atoms, 192 k-points): 12 s on 4 vCPUs (AMD EPYC)."]}}